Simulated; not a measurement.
{"formula": "Ra2AcNbO6", "space_group": "C2/m", "property": "band gap", "method": {"name": "HSE06, without phonons or spin–orbit coupling, but for the values that name the coupling", "program": "dft"}, "notes": ["HSE06's band edges were sought on its k-mesh, at points where the ground state's bands lie at or near their edges, and where its own levels pointed to a narrower gap. So a place that symmetry doesn't fix is usually taken from those bands, and is only rough.", "The change that spin–orbit coupling makes to the gap is from HSE06 made self-consistent with it.", "Coordinates of k are in the reciprocal axes of the conventional cell.", "The remaining notes are on the crystal's structure and ground state.", "Nearly all the compounds of Ra from which the hull is built are copies of like elements' compounds, so a missing competing phase is likelier than usual."], "values": {"band_gap_eV": 4.47, "gap_type": "indirect", "valence_top_at": "near k = (0.67, 0.27, −0.62)", "conduction_bottom_at": "zone-boundary point k = (1, 0, 0)", "least_direct_gap_eV": 4.59, "least_direct_gap_at": "zone-boundary point k = (1, 0, 0)", "band_gap_with_spin_orbit_eV": 4.36, "least_direct_gap_with_spin_orbit_eV": 4.42}, "structure": {"cell": {"a": 10.788, "b": 6.233, "c": 6.314, "beta": 125.14}, "sites": [["Ra", "4i", 0.2476, 0, 0.7422], ["Ac", "2a", 0, 0, 0], ["Nb", "2d", 0, 0.5, 0.5], ["O", "4i", 0.2772, 0, 0.2151], ["O", "8j", 0.0344, 0.2726, 0.3131]], "relaxed_in": "r²SCAN", "starting_structure": "a guess, made by putting other elements into another crystal's structure, with its cell estimated from like compounds, by learned potentials and a fit to DFT's volumes"}, "ground_state": {"method": "r²SCAN", "program": "dft", "energy_above_hull_meV_per_atom": 0, "band_gap_eV": 3.51, "band_gap_with_spin_orbit_eV": 3.4, "magnetic_order": "none"}, "notes_on_the_results": {"on_the_method": {"known_error": "In our tests on 35 oxides of early transition metals to which it gave over 4 eV, HSE06's gap was always wider than the measured one, mostly an edge of absorption, by 1.0 eV on average."}}, "run_times": {"this_property": ["HSE06 single point with band energies, 2 runs (10 atoms, 3×3×3 k-mesh): 9 s (bands at 3 k-points) and 13 s (bands at 8 k-points) on 16 vCPUs (AMD EPYC).", "HSE06+SOC single point with band energies (10 atoms, 3×3×3 k-mesh, bands at 3 k-points): 12 min on 32 vCPUs (AMD EPYC).", "Together these used 6.6 vCPU-hours."]}}